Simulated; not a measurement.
{"material": "Fm-3m LuS(100) on R-3m GeSb₂Te₄(0001)", "family": "metals on semiconductors and insulators", "design": {"substrate": "GeSb2Te4", "film": "LuS", "fit": 1}, "method": "One abrupt interface between two stoichiometric slabs in vacuum, at 0 K, with the film strained to the substrate. Indices are on the axes of each space group's standard setting. Each crystal was relaxed beforehand in r²SCAN+rVV10 in VASP. The learned potential PET-MAD ranked its faces and endings, and with D3 chose the arrangement, and but for magnetic metals and some other magnets set the film's thinning and inner displacements and each slab's far face, which DFT holds as they are. r²SCAN+rVV10 in our DFT code (PAW, 480 eV, dipole correction) relaxed up to 6 Å on each side of the interface, and the same atoms of each slab alone, for up to three pairs of endings. The values are those of the pair with the highest work of separation less the cost of its two cuts, which is the potential's less what the bare slabs gain in DFT. Band edges are those of the unstrained bulk crystals in HSE06, plus any spin–orbit shift, lined up by the atoms' potentials in each slab's middle, and followed to the interface along any field there. The spin–orbit shifts of GeSb₂Te₄ are HSE06's own, on that build. They're how far the whole zone's edges move, against the mean potential, when the coupling is turned on.", "check_against_measurements": {"summary": "The barriers were compared with published measurements on 249 pairs, whatever face was measured and with a pair's two barriers related by its measured gap, and were 0.45 eV off for electrons and 0.53 for holes (root mean square), with the largest misses on wide gaps. Their differences between two substrates under one metal beat predicting none, though for electrons only narrowly without the gaps of over 5 eV, but those between two metals on one substrate didn't: they were 0.44 eV off against 0.38, though 70% of those measured at 0.2 eV or more had the right sign. The works were compared with those of 62 pairs, mostly from liquid drops on ceramics or glass and then raised by 28% (the median by which the solid metals' calculated surface energies exceed their liquids' measured surface tensions), and were 0.76 J/m² too high on average, most of all on nitrides, SiC and diamond, and their differences were worse than predicting none (1.04 against 0.54 J/m²). The dipole is unchecked. Where two metals' barriers were calculated to differ by 0.65 eV or more, the measured difference was typically a third of that, so a ranking of metals is the calculation's, and may not hold in real contacts. The 25 electron barriers that were calculated at 0.6 eV or less, with 1.5 eV or more for holes, were 0.5 eV too low on average. About a fifth of the library was added after this comparison: most of its magnets, ordered alloys and semimetals, every crystal of over 24 atoms, and those with Pr, Nd or a noble gas. Eleven electron barriers with those metals, seven of them Cr's, were then 0.77 eV off, or 0.43 without Cr on BN, which was 2.2 eV too low. Three more were stopped unfinished.", "properties": {"electron barrier": {"bar": "missed, with an error in a change of substrate of 0.63 eV, against a bar of 0.40 and 1.31 for predicting no change", "least_change_taken_as_resolved": "0.65 eV"}, "hole barrier": {"bar": "missed, with an error in a change of substrate of 0.80 eV, against a bar of 0.40 and 1.71 for predicting no change", "least_change_taken_as_resolved": "0.8 eV"}}, "failed": {"a barrier's change between two metals on one substrate": "an error of 0.44 eV, against a bar of 0.40 and 0.38 for predicting no change", "work of separation": "an error in a change of 1.04 J/m², against a bar of 0.45 and 0.54 for predicting no change"}}, "known_limit": "Against measurements of liquid metals on crystals with a gap, this method's works of separation did worse than predicting no change. They are those of ideal, clean faces, and can be many times the measured ones, above all on diamond, SiC and nitrides. Where our DFT code holds a lanthanide's 4f shell in the core, it uses pslibrary's PAW files with an added f projector. That projector was set by agreement with VASP, so a repeat in VASP isn't wholly independent. Our DFT code often warns that a k-mesh, which is shifted off Γ, lacks the crystal's symmetry. For 107 bulk crystals with that warning, the HSE06 gaps were within 0.1 eV of VASP's. Its effect on the slabs is untested.", "warnings": ["The 4f electrons of Lu are held in the core, as for a trivalent atom, by pslibrary's PAW files with an added f projector that was set by agreement with VASP.", "GeSb₂Te₄ is a small ordered cell, which stands for a crystal whose mixed atoms are usually disordered. Its gap and band edges may differ from a random one's by a few tenths of an eV.", "Nothing tests how far the two crystals would react in time, or whether this interface could be grown. Other faces, endings or oxygen contents can give very different values."], "caution": "Some of these results are doubtful; see the notes after them.", "substrate": {"formula": "GeSb2Te4", "space_group": "R-3m", "lattice_lengths_A": [4.26, 4.26, 41.25], "face": "(0001)", "cells_in_the_ending": 1, "outer_planes_before_relaxing": "Te, Sb at 1.7 Å", "on_the_relaxed_bare_face": "each element's outermost atom lies at a depth of 0.0 Å for Te, 1.7 Å for Sb and 5.4 Å for Ge", "hse06_gap_eV": 0.12, "r2scan_rvv10_gap_without_spin_orbit_coupling_eV": 0.31, "spin_orbit_coupling_included": true, "bare_ionisation_energy_eV": 4.57, "bare_electron_affinity_eV": 4.45}, "film": {"formula": "LuS", "space_group": "Fm-3m", "lattice_lengths_A": [5.339, 5.339, 5.339], "face": "(100)", "cells_in_the_ending": 1, "outer_planes_before_relaxing": "LuS, LuS at 2.7 Å", "on_the_relaxed_bare_face": "each element's outermost atom lies at a depth of 0.0 Å for S and 0.4 Å for Lu", "note": "The lattice lengths are the unstrained crystal's, and the bare levels the strained film's.", "bare_work_function_eV": 2.52}, "fit": "8 cells of LuS(100) on 7 of GeSb₂Te₄(0001), with [01-1] along [10-10], in 110.0 Å² and 178 atoms; the film is strained by −1.3% and −2.3% in the plane and +0.4% along its normal", "values": {"electron_barrier_eV": null, "hole_barrier_eV": null, "work_of_separation_J_per_m2": 0.85, "shortest_distance_across_A": 3.05, "interface_dipole_eV": null}, "standard_errors": {"electron_barrier_eV": null, "hole_barrier_eV": null, "interface_dipole_eV": null}, "definitions": {"electron_barrier_eV": "The substrate's conduction edge less the Fermi level.", "hole_barrier_eV": "The Fermi level less the substrate's valence edge.", "work_of_separation_J_per_m2": "The energy to part the interface into two relaxed slabs, with the film still strained.", "shortest_distance_across_A": "The shortest distance between an atom of the substrate and one of the film.", "interface_dipole_eV": "How far joining raises the film's levels against the substrate's, from where a common vacuum level puts them.", "standard_errors": "Rough allowances for tied endings, a field in a slab, charge in r²SCAN's bands or a semimetal's gap on the k-mesh. They aren't statistical, and leave out the method's own error."}, "search": ["the learned potential PET-MAD, with D3's dispersion, relaxed 32 placings, and has a work of separation of 1.02 J/m² for this one", "GeSb₂Te₄ ends, before relaxing and in one cell of its face, in Te, Sb at 1.7 Å", "LuS ends, before relaxing and in one cell of its face, in LuS, LuS at 2.7 Å"], "other_endings": [], "bonding": "shortest distance across 3.05 Å (Lu–Te, the film's atom first); contacts within 1.17 times their covalent radii and 0.7 Å of both atoms' shortest: Lu–Te 9.1 per nm² at 3.05–3.31 Å", "structure": {"cell_A": [[0.0, 7.378, 0.0], [-14.909, -3.689, 0.0], [0.0, 0.0, 51.84]], "symbols": "Te Sb Te Ge Te Sb Te Te Sb Te Ge Te Sb Te Te Sb Te Ge Te Sb Te Te Sb Te Ge Te Sb Te Te Sb Te Ge Te Sb Te Te Sb Te Ge Te Sb Te Te Sb Te Ge Te Sb Te Te Sb Te Ge Te Sb Te Te Sb Te Ge Te Sb Te Te Sb Te Ge Te Sb Te Te Sb Te Ge Te Sb Te Te Sb Te Ge Te Sb Te Te Sb Te Ge Te Sb Te Te Sb Te Ge Te Sb Te Lu S Lu S Lu S Lu S Lu S Lu S Lu S Lu S Lu S Lu S Lu S Lu S Lu S Lu S Lu S Lu S Lu S Lu S Lu S Lu S Lu S Lu S Lu S Lu S Lu S Lu S Lu S Lu S Lu S Lu S Lu S Lu S Lu S Lu S Lu S Lu S Lu S Lu S Lu S Lu S", "substrate_atoms": 98, "positions_from_the_learned_potential_A": [[-12.78, 2.46, 6.68], [-10.64, 1.23, 8.38], [-12.78, 0.0, 10.39], [-12.78, 2.46, 12.05], [-10.65, 1.23, 13.73], [-10.65, 3.69, 15.74], [-12.78, 2.46, 17.44], [-10.65, 1.23, 20.4], [-12.78, 0.0, 22.1], [-12.78, 2.46, 24.11], [-10.65, 1.23, 25.8], [-10.66, 3.7, 27.54], [-12.78, 2.44, 29.42], [-10.7, 1.23, 31.22], [-8.52, 2.46, 6.68], [-6.38, 1.23, 8.38], [-8.52, 0.0, 10.39], [-8.52, 2.46, 12.05], [-6.39, 1.23, 13.73], [-6.39, 3.69, 15.74], [-8.52, 2.46, 17.44], [-6.39, 1.23, 20.4], [-8.52, 0.0, 22.1], [-8.52, 2.46, 24.11], [-6.39, 1.23, 25.8], [-6.38, 3.67, 27.61], [-8.53, 2.5, 29.51], [-6.47, 1.25, 31.23], [-10.65, -1.23, 6.68], [-8.51, 4.92, 8.38], [-10.65, 3.69, 10.39], [-10.65, -1.23, 12.05], [-8.52, 4.92, 13.73], [-8.52, -0.0, 15.74], [-10.65, -1.23, 17.44], [-8.52, 4.92, 20.4], [-10.65, 3.69, 22.1], [-10.65, -1.23, 24.11], [-8.52, 4.92, 25.8], [-8.5, 0.01, 27.59], [-10.62, -1.18, 29.34], [-8.54, 4.88, 31.32], [-4.26, 2.46, 6.68], [-2.12, 1.23, 8.38], [-4.26, 0.0, 10.39], [-4.26, 2.46, 12.05], [-2.13, 1.23, 13.73], [-2.13, 3.69, 15.74], [-4.26, 2.46, 17.44], [-2.13, 1.23, 20.4], [-4.26, 0.0, 22.1], [-4.26, 2.46, 24.11], [-2.13, 1.23, 25.8], [-2.16, 3.7, 27.59], [-4.27, 2.53, 29.46], [-2.12, 1.2, 31.32], [-6.39, -1.23, 6.68], [-4.25, 4.92, 8.38], [-6.39, 3.69, 10.39], [-6.39, -1.23, 12.05], [-4.26, 4.92, 13.73], [-4.26, -0.0, 15.74], [-6.39, -1.23, 17.44], [-4.26, 4.92, 20.4], [-6.39, 3.69, 22.1], [-6.39, -1.23, 24.11], [-4.26, 4.92, 25.8], [-4.28, -0.01, 27.61], [-6.4, -1.16, 29.46], [-4.19, 4.94, 31.24], [-14.91, -1.23, 6.68], [-12.77, -2.46, 8.38], [-14.91, -3.69, 10.39], [-14.91, -1.23, 12.05], [-12.78, -2.46, 13.73], [-12.78, -0.0, 15.74], [-14.91, -1.23, 17.44], [-12.78, -2.46, 20.4], [-14.91, -3.69, 22.1], [-14.91, -1.23, 24.11], [-12.78, -2.46, 25.8], [-12.79, -0.04, 27.56], [-0.05, 2.51, 29.34], [-12.8, -2.5, 31.13], [-2.13, 6.15, 6.68], [-14.9, 1.23, 8.38], [-2.13, 3.69, 10.39], [-2.13, 6.15, 12.05], [-0.0, 4.92, 13.73], [-0.0, 7.38, 15.74], [-2.13, 6.15, 17.44], [-0.0, 4.92, 20.4], [-2.13, 3.69, 22.1], [-2.13, 6.15, 24.11], [-0.0, 4.92, 25.8], [-14.9, -3.67, 27.54], [-2.13, 6.19, 29.51], [-14.87, 1.23, 31.22], [-10.93, 1.14, 44.81], [-12.79, 2.98, 45.16], [-12.79, 2.99, 42.31], [-10.93, 1.14, 42.24], [-10.93, 1.14, 39.6], [-12.79, 2.99, 39.6], [-12.79, 2.99, 36.94], [-10.94, 1.14, 36.9], [-10.96, 1.14, 34.21], [-12.79, 3.06, 34.24], [-10.93, -2.55, 44.81], [-12.79, -0.71, 45.16], [-12.79, -0.7, 42.31], [-10.93, -2.55, 42.24], [-10.93, -2.55, 39.6], [-12.79, -0.7, 39.6], [-12.79, -0.71, 36.94], [-10.93, -2.55, 36.86], [-10.88, -2.57, 33.45], [-12.79, -0.79, 34.23], [-14.66, 1.14, 44.81], [-1.61, 6.67, 45.16], [-1.61, 6.67, 42.31], [-14.66, 1.14, 42.24], [-14.66, 1.14, 39.6], [-1.61, 6.68, 39.6], [-1.61, 6.67, 36.95], [-14.65, 1.14, 36.9], [-14.62, 1.14, 34.21], [-1.57, 6.67, 34.27], [-14.66, -2.55, 44.81], [-1.61, 2.98, 45.16], [-1.61, 2.99, 42.31], [-14.66, -2.55, 42.24], [-14.66, -2.55, 39.6], [-1.61, 2.99, 39.6], [-1.61, 2.99, 36.95], [-14.65, -2.55, 36.85], [-14.7, -2.57, 33.48], [-1.56, 2.97, 34.27], [-3.47, 4.83, 44.81], [-5.34, -0.71, 45.16], [-5.34, -0.7, 42.31], [-3.48, 4.83, 42.24], [-3.47, 4.83, 39.6], [-5.34, -0.7, 39.6], [-5.34, -0.7, 36.93], [-3.47, 4.83, 36.89], [-3.47, 4.82, 34.2], [-5.34, -0.71, 34.23], [-3.47, 1.14, 44.81], [-5.34, 2.98, 45.16], [-5.34, 2.99, 42.31], [-3.48, 1.14, 42.24], [-3.47, 1.14, 39.6], [-5.34, 2.99, 39.6], [-5.34, 2.99, 36.93], [-3.46, 1.14, 36.86], [-3.46, 1.13, 34.13], [-5.34, 2.98, 34.23], [-7.2, 4.83, 44.81], [-9.06, -0.71, 45.16], [-9.07, -0.7, 42.31], [-7.2, 4.83, 42.24], [-7.2, 4.83, 39.6], [-9.07, -0.7, 39.6], [-9.07, -0.7, 36.95], [-7.21, 4.83, 36.87], [-7.22, 4.82, 34.15], [-9.12, -0.72, 34.27], [-7.2, 1.14, 44.81], [-9.06, 2.98, 45.16], [-9.07, 2.99, 42.31], [-7.2, 1.14, 42.24], [-7.2, 1.14, 39.6], [-9.07, 2.99, 39.6], [-9.07, 2.98, 36.95], [-7.2, 1.14, 36.89], [-7.21, 1.13, 34.2], [-9.11, 2.99, 34.27]], "relaxed_positions_A": [[-12.78, 2.46, 6.68], [-10.64, 1.23, 8.38], [-12.78, 0.0, 10.39], [-12.78, 2.46, 12.05], [-10.65, 1.23, 13.73], [-10.65, 3.69, 15.74], [-12.78, 2.46, 17.44], [-10.65, 1.23, 20.4], [-12.78, 0.0, 22.1], [-12.78, 2.46, 24.11], [-10.65, 1.23, 25.8], [-10.66, 3.71, 27.47], [-12.78, 2.49, 29.43], [-10.72, 1.21, 31.18], [-8.52, 2.46, 6.68], [-6.38, 1.23, 8.38], [-8.52, 0.0, 10.39], [-8.52, 2.46, 12.05], [-6.39, 1.23, 13.73], [-6.39, 3.69, 15.74], [-8.52, 2.46, 17.44], [-6.39, 1.23, 20.4], [-8.52, 0.0, 22.1], [-8.52, 2.46, 24.11], [-6.39, 1.23, 25.8], [-6.4, 3.69, 27.54], [-8.52, 2.54, 29.52], [-6.5, 1.22, 31.18], [-10.65, -1.23, 6.68], [-8.51, 4.92, 8.38], [-10.65, 3.69, 10.39], [-10.65, -1.23, 12.05], [-8.52, 4.92, 13.73], [-8.52, 0.0, 15.74], [-10.65, -1.23, 17.44], [-8.52, 4.92, 20.4], [-10.65, 3.69, 22.1], [-10.65, -1.23, 24.11], [-8.52, 4.92, 25.8], [-8.52, 0.02, 27.52], [-10.64, -1.15, 29.29], [-8.52, 4.87, 31.32], [-4.26, 2.46, 6.68], [-2.12, 1.23, 8.38], [-4.26, 0.0, 10.39], [-4.26, 2.46, 12.05], [-2.13, 1.23, 13.73], [-2.13, 3.69, 15.74], [-4.26, 2.46, 17.44], [-2.13, 1.23, 20.4], [-4.26, 0.0, 22.1], [-4.26, 2.46, 24.11], [-2.13, 1.23, 25.8], [-2.13, 3.7, 27.53], [-4.21, 2.55, 29.4], [-2.14, 1.17, 31.32], [-6.39, -1.23, 6.68], [-4.25, 4.92, 8.38], [-6.39, 3.69, 10.39], [-6.39, -1.23, 12.05], [-4.26, 4.92, 13.73], [-4.26, 0.0, 15.74], [-6.39, -1.23, 17.44], [-4.26, 4.92, 20.4], [-6.39, 3.69, 22.1], [-6.39, -1.23, 24.11], [-4.26, 4.92, 25.8], [-4.25, 0.01, 27.53], [-6.43, -1.14, 29.39], [-4.16, 4.92, 31.18], [-14.91, -1.23, 6.68], [-12.77, -2.46, 8.38], [-14.91, -3.69, 10.39], [-14.91, -1.23, 12.05], [-12.78, -2.46, 13.73], [-12.78, 0.0, 15.74], [-14.91, -1.23, 17.44], [-12.78, -2.46, 20.4], [-14.91, -3.69, 22.1], [-14.91, -1.23, 24.11], [-12.78, -2.46, 25.8], [-12.78, 0.02, 27.49], [0.0, 2.54, 29.3], [-12.78, -2.51, 31.19], [-2.13, 6.15, 6.68], [-14.9, 1.23, 8.38], [-2.13, 3.69, 10.39], [-2.13, 6.15, 12.05], [0.0, 4.92, 13.73], [0.0, 7.38, 15.74], [-2.13, 6.15, 17.44], [0.0, 4.92, 20.4], [-2.13, 3.69, 22.1], [-2.13, 6.15, 24.11], [0.0, 4.92, 25.8], [-14.91, -3.67, 27.47], [-2.13, 6.23, 29.51], [-14.86, 1.21, 31.18], [-10.92, 1.12, 44.75], [-12.79, 2.97, 45.1], [-12.79, 2.97, 42.26], [-10.93, 1.13, 42.18], [-10.92, 1.13, 39.54], [-12.79, 2.97, 39.54], [-12.79, 2.95, 36.88], [-10.93, 1.13, 36.87], [-10.94, 1.13, 34.22], [-12.79, 3.02, 34.2], [-10.92, -2.57, 44.75], [-12.79, -0.72, 45.1], [-12.79, -0.72, 42.26], [-10.93, -2.56, 42.18], [-10.92, -2.56, 39.54], [-12.79, -0.72, 39.54], [-12.79, -0.7, 36.88], [-10.93, -2.56, 36.77], [-10.9, -2.57, 33.62], [-12.79, -0.76, 34.2], [-14.65, 1.12, 44.75], [-1.61, 6.66, 45.1], [-1.61, 6.66, 42.26], [-14.65, 1.13, 42.18], [-14.65, 1.13, 39.54], [-1.61, 6.66, 39.54], [-1.6, 6.65, 36.88], [-14.65, 1.13, 36.88], [-14.64, 1.14, 34.22], [-1.58, 6.65, 34.22], [-14.65, -2.57, 44.75], [-1.61, 2.97, 45.1], [-1.61, 2.97, 42.26], [-14.65, -2.56, 42.18], [-14.65, -2.56, 39.54], [-1.61, 2.97, 39.54], [-1.6, 2.99, 36.88], [-14.65, -2.56, 36.77], [-14.68, -2.57, 33.61], [-1.58, 2.98, 34.21], [-3.47, 4.81, 44.75], [-5.33, -0.72, 45.1], [-5.33, -0.72, 42.26], [-3.47, 4.82, 42.18], [-3.47, 4.82, 39.54], [-5.33, -0.72, 39.54], [-5.33, -0.71, 36.86], [-3.47, 4.82, 36.86], [-3.49, 4.82, 34.19], [-5.34, -0.72, 34.17], [-3.47, 1.12, 44.75], [-5.33, 2.97, 45.1], [-5.33, 2.97, 42.26], [-3.47, 1.13, 42.18], [-3.47, 1.13, 39.54], [-5.33, 2.97, 39.54], [-5.33, 2.98, 36.86], [-3.47, 1.13, 36.85], [-3.45, 1.12, 34.19], [-5.33, 2.97, 34.17], [-7.2, 4.81, 44.75], [-9.06, -0.72, 45.1], [-9.06, -0.72, 42.26], [-7.2, 4.82, 42.18], [-7.2, 4.82, 39.54], [-9.06, -0.72, 39.54], [-9.07, -0.7, 36.88], [-7.2, 4.82, 36.85], [-7.22, 4.82, 34.19], [-9.09, -0.71, 34.21], [-7.2, 1.12, 44.75], [-9.06, 2.97, 45.1], [-9.06, 2.97, 42.26], [-7.2, 1.13, 42.18], [-7.2, 1.13, 39.54], [-9.06, 2.97, 39.54], [-9.07, 2.96, 36.88], [-7.2, 1.13, 36.86], [-7.18, 1.13, 34.19], [-9.08, 2.97, 34.22]], "largest_force_eV_per_A": 0.057}, "notes_on_the_results": {"warnings": ["Spin–orbit coupling may close or invert GeSb₂Te₄'s gap, so its edges may be out by a few tenths of an eV.", "The Fermi level has reached r²SCAN's own conduction band, whose carriers hold it back, so the barriers are less sure. The edges are read just behind the relaxed atoms.", "The comparison with measurements had no search of the whole zone, and took every spin–orbit shift from r²SCAN, so it doesn't test how the edges of GeSb₂Te₄ are found here."], "why_null": "Values of electron_barrier_eV, hole_barrier_eV and interface_dipole_eV that aren't known to be sound are left out."}, "run_times": ["structure search with the learned potential PET-MAD and D3 (178 atoms): 171 s on 16 vCPUs (Intel Xeon).", "r²SCAN+rVV10 potentials and edges of a bulk crystal in our DFT code (7 atoms): 18 s on 16 vCPUs (Intel Xeon).", "HSE06 band edges of a bulk crystal in our DFT code (7 atoms): 31 s on 16 vCPUs (AMD EPYC).", "r²SCAN+rVV10 relaxation of a slab in our DFT code, 2 runs (80 to 178 atoms): 245 to 5,280 s each on 16 vCPUs (Intel Xeon).", "r²SCAN+rVV10 single point of a slab in our DFT code (178 atoms): 1,888 s on 60 vCPUs (Intel Xeon).", "r²SCAN+rVV10 relaxation of a slab in our DFT code (98 atoms): 36 s on 16 vCPUs (AMD EPYC).", "r²SCAN+rVV10 single point of a slab in our DFT code (98 atoms): 90 s on 16 vCPUs (AMD EPYC).", "r²SCAN+rVV10 single point of a slab in our DFT code (80 atoms): 333 s on 16 vCPUs (Intel Xeon).", "HSE06 band edges of GeSb₂Te₄, at listed points and over the zone, in our DFT code (7 atoms): 35 s on 16 vCPUs (Intel Xeon).", "HSE06 band edges of GeSb₂Te₄ over the zone, without and with spin–orbit coupling, each started from r²SCAN, in our DFT code (7 atoms): 131 s on 16 vCPUs (Intel Xeon)."]}